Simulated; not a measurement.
{"capacitor": "A film of polar (Pca2₁) HfO₂ (001), 8 cation planes thick, at the polar bulk's lattice, between Ir(110) electrodes, polarised upwards, with one O moved from the film's outermost layer into the electrode at the top face", "model": "It's a periodic stack at 0 K, which starts as one domain with abrupt, coherent interfaces, though the search may move their outermost anions. One slab of the electrode joins the film's top to the next image's bottom, which shorts the capacitor. The cell's area is 78.5 Å², each plane has 6 of the film's cations, and the electrodes are strained onto it. Unless a change is named, the film starts stoichiometric, with each face ending in half of a plane of O, one for each outermost cation. Polarisation is counted from the cubic fluorite's, with every O kept between its two planes of cations.", "method": "Plane-wave PAW DFT in VASP 6.6.1 at 520 eV, with 2 irreducible k-points, Gaussian smearing of 0.15 eV and no spin. For each face the learned potential PET-MAD proposed structures, from a basin-hopping search of the registry and the outermost atoms' places, at one orientation of the electrode. Where it found several low ones, they were ranked by three DFT steps each, in a film of 6 cation planes whose middle was held as in the bulk. The whole stack's atoms and its third cell vector were then relaxed in r²SCAN+rVV10, with PET-MAD proposing the steps. Every other method is a single point on that structure. In that relaxed stack PET-MAD tried 18 anions to take and 24 places for the atom. After three DFT steps its best starts had 0.00 eV and 0.26 eV over the one that was relaxed in r²SCAN+rVV10, as a neutral cell. The defect repeats every 79 Å² (1.3×10¹⁴ cm⁻²), with its nearest image 5.2 Å away. A defect can trade electrons with the electrodes, and a charged one is then a sheet of charge, which can cost more than a dilute one would. No atom enters or leaves the cell. Where atoms took each other's sites, the defect is given where it ended. The emptied site is carried with the cation planes beside it. The bands' shifts are those of the electrostatic potential at the cations. A barrier is the distance from the Fermi level to the film's band edge, extrapolated to its outermost cations along the straight line of the electrostatic potential at its middle's atoms, whose slope is the field. In a polar (001) fluorite that line is fitted with a tail from each face, which falls to 31% a plane, so its field is the one that the middle would have without the faces' distortions. r²SCAN+rVV10's edges are those of a crystal that repeats the film's middle, on a Γ-centred mesh and without spin–orbit coupling. A layer's offset is null where it lacks a fifth or more of the bulk's anions. The outermost layer has the O on both sides of the outermost cations.", "known_errors": "Against measurements of which electrode takes more oxygen from Hf₀.₅Zr₀.₅O₂, three of four pairs are in the right order, which just misses our mark. TiN rightly comes before RuO₂, Mo and Pt, but W wrongly comes after Pt, by 0.3 eV (9%). Faces of nearly the same energy can have very different barriers, and the search can miss a lower one. Between HfO₂, Hf₀.₅Zr₀.₅O₂ and ZrO₂ on one electrode, beyond the usual shift between those films, 30% of the barriers differed by over 0.25 eV (14% of their mean), and the worst by 2.5 eV, which can reverse the change on switching. So such a difference may come from the face that was found, and not from the film or electrode.", "numerical_checks": "The relaxation took 7 DFT points, and left a largest force of 0.014 eV/Å. A single point with spin ended with no moment over 0.05 µB.", "doubts": ["Some of these results are doubtful; see the notes after them."], "the_film's_bulk": {"lattice": "stress-free", "atoms_in_its_cell": 12, "that_cell's_r²SCAN+rVV10_edges_A": [5.221, 5.012, 5.035], "angles_deg": [90.0, 90.0, 90.0], "gaps_eV": {"r²SCAN+rVV10": 4.95, "PBEsol": 4.36, "LDA": 4.28, "RPBE": 4.54, "TASK": 5.82, "HSE06": 6.12}, "the_polar_phase's_r²SCAN+rVV10_polarisation_across_the_film_uC_per_cm2": 54.8, "its_PBEsol_optical_permittivity": 5.0}, "the_electrodes": {"crystal": "fcc Ir", "face": "Ir(110)", "r²SCAN+rVV10_bulk_a_b_c_A": [3.847, 3.847, 3.847], "principal_strains_to_fit_the_film_percent": [-2.3, -4.0], "atomic_planes": 7, "atoms_in_its_first_plane": {"Ir": 8}}, "energy_to_make_it_eV": {"r²SCAN+rVV10": 4.57, "PBEsol": 4.65, "LDA": 4.69, "RPBE": 4.11, "the_methods_agree_in_sign": "yes", "PBEsol_on_a_finer_k-mesh": 4.63}, "without_the_defect": {"outcome": "It stays polar, with 106% of the bulk's polarisation across its middle.", "r²SCAN+rVV10_barriers_at_the_bottom_and_top_eV": {"for_electrons": [2.49, 2.9], "for_holes": [2.5, 2.08]}, "r²SCAN+rVV10_upward_field_MV_per_cm": 2.4}, "r²SCAN+rVV10_surroundings": {"the_emptied_site": {"height_above_the_bottom_cation_plane_A": 17.94, "its_nearest_atoms_before_A": "Hf 2.01; Hf 2.03; Ir 2.14; O 2.69; O 2.76; O 2.84; O 2.85; O 2.90", "and_after_A": "Hf 1.77; Ir 1.79; Hf 2.05; O 2.07; O 2.42; O 2.80; O 2.97; Ir 2.98"}, "the_moved_or_added_atom": {"height_above_the_bottom_cation_plane_A": 21.12, "its_nearest_atoms_A": "Ir 1.96; Ir 2.02; Ir 2.03; Ir 2.09; Ir 2.96", "Bader_charge_e": -0.86, "depth_past_the_electrode's_first_plane_of_metal_A": 1.34}, "electrons_that_the_electrode's_own_atoms_gain_at_the_bottom_and_top_by_Bader": [0.01, 0.1], "cation_planes_from_the_bottom": {"height_A": [0.0, 2.5, 5.02, 7.53, 10.05, 12.55, 15.05, 17.47], "cations'_offset_above_their_layer's_anions_A": [null, 0.3, 0.3, 0.3, 0.31, 0.31, 0.33, null], "that_offset_in_the_bulk_A": [0.29, 0.29, 0.29, 0.29, 0.29, 0.29, 0.29, 0.29], "states_at_the_Fermi_level_per_eV_and_cation": [0.052, 0.0045, 0.00022, 1.7e-05, 3e-05, 0.00037, 0.0047, 0.096], "cations'_mean_Bader_charge_e": [2.58, 2.65, 2.65, 2.66, 2.66, 2.66, 2.65, 2.41], "that_offset_without_the_defect_A": [null, 0.3, 0.3, 0.3, 0.31, 0.31, 0.33, null], "the_defect's_shift_of_the_bands_against_the_Fermi_level_eV": [0.01, 0.01, 0.01, 0.0, -0.01, -0.02, -0.03, 0.01]}}, "r²SCAN+rVV10_structure": {"formula": "O96Hf48Ir56", "cell_A": [[5.221, 0.0, 0.0], [0.0, 15.035, 0.0], [0.625, 4.058, 31.091]], "only_these_atoms_are_printed": "those within 4.5 Å of the defect", "the_emptied_site_x_y_z_A": [4.47, 10.82, 17.94], "atoms_x_y_z_A": "Hf 4.99 9.78 15.02; Hf 2.39 12.63 15.05; O 0.68 11.59 15.40; O 3.58 11.08 16.10; O 3.82 13.66 16.31; O 1.22 9.08 16.41; O 3.87 8.55 16.42; O 1.17 13.90 16.44; Hf 5.06 12.30 17.16; Hf 2.67 0.06 17.35; Hf 0.13 7.52 17.53; Hf 2.72 9.79 17.70; O 4.52 0.86 17.73; O 1.57 11.45 17.75; O 1.97 1.96 17.77; Ir 4.20 11.51 19.57; Ir 1.75 0.99 19.61; Ir 1.56 11.67 19.76; Ir 2.97 13.71 19.80; Ir 4.23 8.54 19.84; Ir 4.38 0.92 19.85; Ir 1.62 8.47 19.89; Ir 0.02 13.72 20.94; O 1.74 14.77 21.12; Ir 3.02 2.73 21.22; Ir 0.42 2.73 21.25; Ir 0.30 10.17 21.40; Ir 2.91 10.18 21.45; Ir 4.33 0.73 22.50; Ir 1.61 12.16 22.51; Ir 4.22 12.12 22.71; Ir 1.71 0.84 22.81; Ir 3.00 2.70 23.99; Ir 0.36 2.70 23.99; Ir 2.97 13.97 24.00; Ir 0.37 13.96 24.01; Ir 1.67 0.81 25.44"}, "notes_on_the_results": {"doubts": ["Atoms near the defect ended up to 1.3 Å from their sites, so the energy includes their moving, and it may be spread over several sites.", "At one face or both, the electrode's atoms moved by a median of up to 0.3 Å against the film, so the energy includes its sliding or rearranging."]}, "run_times": ["r²SCAN+rVV10 relaxation of the film's bulk crystal in VASP (12 atoms): 678 s on 32 vCPUs (AMD EPYC).", "r²SCAN+rVV10, PBEsol, LDA, RPBE, TASK band edges of the film's bulk crystal in VASP (12 atoms): 100 s on 32 vCPUs (AMD EPYC).", "HSE06 band edges of the film's bulk crystal in VASP (12 atoms): 1,671 s on 32 vCPUs (AMD EPYC).", "r²SCAN+rVV10 Berry phases and PBEsol optical permittivity of the film's bulk crystal in VASP (12 atoms): 1,045 s on 32 vCPUs (AMD EPYC).", "r²SCAN+rVV10 relaxation of an electrode's bulk crystal in VASP (4 atoms): 359 s on 16 vCPUs (AMD EPYC).", "search for an interface's structure with the learned potential PET-MAD, 2 runs (128 atoms): 597 to 889 s each on 32 vCPUs (AMD EPYC, Intel Xeon).", "first relaxation of a capacitor with the learned potential PET-MAD, 8 runs (164 to 200 atoms): 12 to 20 s each on 8 vCPUs (AMD EPYC, Intel Xeon).", "r²SCAN+rVV10 relaxation of a capacitor in VASP, with steps from PET-MAD, 11 runs (164 to 200 atoms): 1,749 to 6,325 s each on 32 vCPUs (AMD EPYC, Intel Xeon).", "search for a defect's site with the learned potential PET-MAD (200 atoms): 468 s on 32 vCPUs (AMD EPYC).", "r²SCAN+rVV10 single point of a capacitor in VASP, with Bader charges by critic2, 2 runs (200 atoms): 1,283 to 1,694 s each on 32 vCPUs (Intel Xeon).", "PBEsol, LDA, RPBE single points of a capacitor in VASP, 2 runs (200 atoms): 2,947 to 4,882 s each on 32 vCPUs (AMD EPYC, Intel Xeon).", "PBEsol single point of a capacitor in VASP, 2 runs (200 atoms): 1,515 to 2,257 s each on 32 vCPUs (AMD EPYC).", "r²SCAN+rVV10 single point of a capacitor with spin in VASP, 2 runs (200 atoms): 2,846 to 4,283 s each on 32 vCPUs (AMD EPYC).", "TASK single point of a capacitor in VASP (200 atoms): 2,231 s on 32 vCPUs (AMD EPYC).", "r²SCAN+rVV10 band edges and Berry phase of a crystal that repeats the film's middle in VASP (12 atoms): 106 s on 32 vCPUs (AMD EPYC)."]}